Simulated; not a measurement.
{"formula": "CrSAt", "space_group": "Pmmn", "property": "band gap", "method": {"name": "HSE06, without phonons or spin–orbit coupling", "program": "dft", "known_error": "In our tests on 44 magnetic insulators of 3d metals, HSE06 missed the measured gap, mostly an edge of absorption, by 0.7 eV on average, and was usually too wide."}, "notes": ["The least direct gap is taken within one spin.", "HSE06 can hold up moments and open a false gap in a compound that is really a metal, as many with one d electron or a mixed valence are.", "HSE06 with spin–orbit coupling isn't set up here for magnets.", "Spin–orbit coupling, which is left out, may change this gap.", "Coordinates of k are in the reciprocal axes of the conventional cell.", "The remaining notes are on the crystal's structure and ground state.", "Nearly all the compounds of At from which the hull is built are copies of like elements' compounds, so a missing competing phase is likelier than usual.", "Spin–orbit coupling, left out unless a result names it, is strong in At. In our r²SCAN tests it raised four astatides' formation energies by 0.2 eV per At atom, lowered KAtF₄'s by as much, and narrowed the astatides' gaps by up to 0.9 eV.", "The ground state's two gaps alone don't show whether spin–orbit coupling has inverted the bands.", "r²SCAN+rVV10 can choose the wrong magnetic order, or give one to a crystal that really has none."], "caution": "The crystal's structure or ground state is in some doubt; see the notes after the results.", "values": {"band_gap_eV": 0.97, "gap_type": "indirect", "valence_top_at": "Γ", "conduction_bottom_at": "zone-boundary point k = (0.5, 0, 0)", "least_direct_gap_eV": 1.11, "least_direct_gap_at": "Γ", "band_gap_with_spin_orbit_eV": null}, "structure": {"origin_choice": 2, "cell": {"a": 3.753, "b": 4.711, "c": 9.075}, "sites": [["Cr", "2a", 0.25, 0.25, 0.108], ["S", "2b", 0.25, 0.75, 0.0612], ["At", "2b", 0.25, 0.75, 0.6629]], "relaxed_in": "r²SCAN+rVV10", "starting_structure": "a guess, made by putting other elements into another crystal's structure, with its cell estimated from like compounds, by learned potentials and a fit to DFT's volumes"}, "ground_state": {"method": "r²SCAN+rVV10", "program": "dft", "energy_above_hull_meV_per_atom": 23, "band_gap_eV": 0.51, "band_gap_with_spin_orbit_eV": 0.06, "magnetic_order": "ferromagnetic", "kind_of_order_is_decided_in_this_method": false}, "notes_on_the_results": {"notes": ["Both edges belong to the majority spin.", "The remaining notes are on the crystal's structure and ground state.", "The magnetic order is undecided, since the lowest states are too close to rank with confidence."]}, "run_times": {"this_property": ["HSE06 single point with band energies, 2 runs (6 atoms, 64 k-points, bands at 3 k-points, spin-polarised): 33 to 37 s each on 16 vCPUs (Intel Xeon).", "PBEsol+U single point, 6 runs (6 atoms, 18 k-points, spin-polarised): 6 to 13 s each on 4 vCPUs (Intel Xeon), summing to 54 s.", "PBEsol+U search for the lowest filling of the orbitals (6 atoms, 18 k-points, spin-polarised, light settings): 35 s on 4 vCPUs (Intel Xeon).", "Together these used 25 vCPU-minutes."]}}